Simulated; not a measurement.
{"subject": "Segregation of Zr to the Σ13 (431)[-111] symmetric tilt boundary of Cu (fcc)", "series": ["Guests at the Σ13 (431)[-111] symmetric tilt boundary of Cu (fcc), in which the guest changes", "Zr at the grain boundaries of Cu (fcc), in which the boundary changes", "Zr at the Σ13 (431)[-111] symmetric tilt boundary of fcc metals, in which the host changes"], "method": "Plane-wave PAW r²SCAN, at a cutoff of 450 eV, with no spin–orbit coupling, zero-point energy or entropy. The periodic cell has 204 sites and one guest for every 0.98 nm² of the boundary, 9.8 Å from its images. Its size is fixed, and its second boundary, whose atoms are held, is 12.2 Å away. The learned potential PET-MAD proposed forms at the boundary from 27 starts. r²SCAN relaxed 7 of those forms, mostly the likeliest to be lowest. The perfect crystal, in a cell of 108 sites, was searched likewise. The starts had the guest both on sites and in holes, and an atom that it replaces goes to the perfect crystal. A guest beside a vacancy wasn't tried, and a large one may lie lower there. Relaxations ran to 0.015 eV/Å, looser than the program's default, on 4 k-points with a Gaussian smearing of 0.25 eV. Each energy is a single point on 25 k-points, at a smearing of 0.15 eV, with a search for lower electronic states, extrapolated to no smearing. In those the program solves a few k-points and interpolates to the rest, which isn't its default, and the search's trials take a coarser mesh. The other cells' meshes are about as dense. The other methods are such single points on r²SCAN's lowest structures, scaled to their own volume of Cu: PBEsol (360 eV, lengths × 0.9964) and RPBE (360 eV, lengths × 1.0269). Neighbours are an element's atoms up to 1.25 times as far as its nearest. A segregation energy is a form's energy less that of the guest's lowest form in the perfect crystal, so a negative one means that the boundary binds it. Whether the guest would dissolve or precipitate isn't tested.", "known_errors": "In our tests on 14 cases in metals, twice the area moved the lowest segregation energy by 0.04 eV on average (6% of the mean size, and at most 0.20 eV), and the change in the work of separation by 0.05 eV on average (5% of the mean size, and at most 0.39 eV). Harder searches on other potentials found a form over 0.05 eV lower, in the bulk or at the boundary, in none of 40 random cases, and on the faces in 1 of 40.", "lab_check": "This sort missed its lab check, of segregation energies in metals. Differences between guests' enthalpies in one metal were off by 0.43 eV, or 139% of their measured size. The median of three of our higher-energy boundaries stood for a polycrystal. Ours is the lowest site's energy at 0 K, while a measurement is made hot, and averages over many sites.", "clean_boundary": {"method": "r²SCAN", "crystal": "fcc", "sigma": 13, "disorientation_deg": 27.8, "energy_J_m2": 0.94, "excess_volume_A": 0.28, "work_of_separation_J_m2": 2.81, "roomiest_hole_radius_A": 1.92, "roomiest_hole_radius_in_the_bulk_A": 1.79, "repeat_in_coincidence_cells": 1, "found_by": "A search of 692 trials on interatomic potentials, ranked by the learned PET-MAD, varied the grains' slide, the boundary's number of atoms and its repeat, at the crystal's composition. r²SCAN relaxed the lowest candidates, and this is the lowest of those that ended soundly, or the simplest that ties with it. Another form lies within 3% of its energy."}, "in_the_perfect_crystal": [{"form": "in place of Cu", "r²SCAN": {"site_without_the_guest": {"neighbours": "12 Cu at a mean 2.53 Å", "Voronoi_volume_A3": 11.4}, "guest_to_neighbours_A": {"Cu": [2.63, 2.63, 2.63, 2.63, 2.63, 2.63, 2.63, 2.63, 2.63, 2.63, 2.63, 2.63]}, "guest_Voronoi_volume_A3": 12.9, "largest_move_of_the_host_A": 0.11, "guest_Bader_charge_e": 1.51}}], "at_the_boundary": [{"form": "in place of Cu, on the plane (the roomiest site)", "such_places_per_nm2": 3.07, "r²SCAN": {"site_without_the_guest": {"neighbours": "13 Cu at a mean 2.74 Å", "Voronoi_volume_A3": 13.7}, "guest_to_neighbours_A": {"Cu": [2.65, 2.65, 2.7, 2.7, 2.71, 2.75, 2.75, 2.75, 2.75, 3.09, 3.09, 3.11, 3.12, 3.17, 3.17, 3.25]}, "guest_Voronoi_volume_A3": 15.2, "largest_move_of_the_host_A": 0.26, "guest_Bader_charge_e": 1.61, "segregation_energy_eV": -1.41}}, {"form": "in place of Cu, 1.6 Å from the plane", "such_places_per_nm2": 6.14, "r²SCAN": {"site_without_the_guest": {"neighbours": "11 Cu at a mean 2.56 Å", "Voronoi_volume_A3": 12.3}, "guest_off_that_site_A": 0.44, "guest_to_neighbours_A": {"Cu": [2.58, 2.66, 2.66, 2.75, 2.76, 2.78, 2.81, 2.82, 2.84, 2.85, 2.93, 2.93, 3.0, 3.08]}, "guest_Voronoi_volume_A3": 15.0, "largest_move_of_the_host_A": 0.7, "guest_Bader_charge_e": 1.6, "segregation_energy_eV": -1.14}}, {"form": "in place of Cu, on the plane", "such_places_per_nm2": 3.07, "r²SCAN": {"site_without_the_guest": {"neighbours": "13 Cu at a mean 2.66 Å", "Voronoi_volume_A3": 12.8}, "guest_to_neighbours_A": {"Cu": [2.56, 2.63, 2.71, 2.72, 2.75, 2.75, 2.76, 2.76, 2.77, 2.83, 2.83, 2.86, 2.87]}, "guest_Voronoi_volume_A3": 14.5, "largest_move_of_the_host_A": 0.29, "guest_Bader_charge_e": 1.59, "segregation_energy_eV": -1.04}}, {"form": "on a site of Cu, whose atom it has pushed into a hole, 1.6 Å from the plane", "such_places_per_nm2": 6.14, "r²SCAN": {"site_without_the_guest": {"neighbours": "11 Cu at a mean 2.56 Å", "Voronoi_volume_A3": 12.3}, "guest_off_that_site_A": 0.36, "guest_to_neighbours_A": {"Cu": [2.6, 2.63, 2.63, 2.71, 2.72, 2.73, 2.75, 2.75, 2.89, 2.93, 2.99, 3.01, 3.02, 3.21, 3.22]}, "guest_Voronoi_volume_A3": 14.9, "largest_move_of_the_host_but_for_the_pushed_atom_A": 1.07, "guest_Bader_charge_e": 1.61, "segregation_energy_eV": -0.93}}, {"form": "in place of Cu, 3.1 Å from the plane", "such_places_per_nm2": 6.14, "r²SCAN": {"site_without_the_guest": {"neighbours": "11 Cu at a mean 2.53 Å", "Voronoi_volume_A3": 11.9}, "guest_off_that_site_A": 0.47, "guest_to_neighbours_A": {"Cu": [2.59, 2.63, 2.63, 2.64, 2.7, 2.73, 2.73, 2.75, 2.86, 2.92, 2.93, 2.98, 3.02]}, "guest_Voronoi_volume_A3": 14.7, "largest_move_of_the_host_A": 0.57, "guest_Bader_charge_e": 1.58, "segregation_energy_eV": -0.78}}, {"form": "in place of Cu, 1.3 Å from the plane", "such_places_per_nm2": 6.14, "r²SCAN": {"site_without_the_guest": {"neighbours": "12 Cu at a mean 2.56 Å", "Voronoi_volume_A3": 11.8}, "guest_off_that_site_A": 0.33, "guest_to_neighbours_A": {"Cu": [2.59, 2.64, 2.66, 2.67, 2.7, 2.7, 2.74, 2.74, 2.76, 2.78, 2.82, 2.99]}, "guest_Voronoi_volume_A3": 14.6, "largest_move_of_the_host_A": 0.76, "guest_Bader_charge_e": 1.56, "segregation_energy_eV": -0.63}}, {"form": "in place of Cu, 3.5 Å from the plane (the tightest site)", "such_places_per_nm2": 6.14, "r²SCAN": {"site_without_the_guest": {"neighbours": "12 Cu at a mean 2.52 Å", "Voronoi_volume_A3": 11.3}, "guest_to_neighbours_A": {"Cu": [2.55, 2.61, 2.61, 2.63, 2.63, 2.63, 2.64, 2.64, 2.64, 2.67, 2.71, 2.72]}, "guest_Voronoi_volume_A3": 13.0, "largest_move_of_the_host_A": 0.21, "guest_Bader_charge_e": 1.51, "segregation_energy_eV": 0.0}}], "lowest_form": {"segregation_energy_eV": {"r²SCAN": -1.41, "PBEsol": -1.39, "RPBE": -1.12}, "agreement": "The methods agree on the sign. In r²SCAN, PBEsol and RPBE the boundary binds the guest. They span 0.29 eV, or 21% of the largest."}, "cohesion": {"method": "The cell is parted at the weakest cut that was found for the clean boundary (others may be as weak) by 13 Å of vacuum, with a dipole correction, and relaxed. The change in the work of separation is the guest's energy on the faces less that in its lowest form at the boundary (Rice and Wang's measure), so a positive one strengthens it and a negative one embrittles it. This is ideal brittle parting, with no plasticity, and it matters only as far as the guest gathers there. r²SCAN relaxed 5 of the potential's forms on the faces.", "lab_check": "This sort passed its lab check, of the sign of a guest's effect on cohesion in metals. Most of those measurements are loose, and the size of the change is unchecked.", "with_the_guest_in_its_lowest_form_on_or_just_under_either_face": {"form": "in place of Cu, 2.1 Å beneath the outermost plane of a face", "r²SCAN": {"site_without_the_guest": {"neighbours": "12 Cu at a mean 2.52 Å", "Voronoi_volume_A3": 11.3}, "guest_to_neighbours_A": {"Cu": [2.5, 2.62, 2.63, 2.63, 2.65, 2.66, 2.66, 2.67, 2.7, 2.72, 2.72, 2.74]}, "guest_Voronoi_volume_A3": 13.2, "largest_move_of_the_host_A": 0.43, "guest_Bader_charge_e": 1.53, "change_in_work_function_eV": -0.08, "segregation_energy_eV": -0.52}, "change_in_work_of_separation_eV_per_guest": {"r²SCAN": 0.89, "PBEsol": 0.89, "RPBE": 0.64}, "at_this_coverage": {"r²SCAN": {"J_m2": 0.15, "percent_of_the_clean_work": 5.2}}, "agreement": "The methods agree on the sign. In r²SCAN, PBEsol and RPBE it raises the work of separation of the boundary. They span 0.25 eV, or 28% of the largest."}, "with_the_guest_left_where_that_cut_finds_it": {"form": "in place of Cu, 0.5 Å beneath the outermost plane of a face, though open to the vacuum", "r²SCAN": {"site_without_the_guest": {"neighbours": "9 Cu at a mean 2.51 Å"}, "guest_off_that_site_A": 0.47, "guest_to_neighbours_A": {"Cu": [2.62, 2.62, 2.63, 2.63, 2.66, 2.68, 2.88, 2.89, 2.9, 3.25]}, "largest_move_of_the_host_A": 0.14, "guest_Bader_charge_e": 1.5, "change_in_work_function_eV": -0.12, "segregation_energy_eV": -0.51}, "change_in_work_of_separation_eV_per_guest": {"r²SCAN": 0.9, "PBEsol": 0.93, "RPBE": 0.96}, "at_this_coverage": {"r²SCAN": {"J_m2": 0.15, "percent_of_the_clean_work": 5.2}}, "agreement": "The methods agree on the sign. In r²SCAN, PBEsol and RPBE it raises the work of this parting, which isn't the easiest. They span 0.06 eV, or 6% of the largest."}}, "structure": {"about": "The lowest form at the boundary, relaxed in r²SCAN, in Å, from the guest outwards. The boundary is normal to z.", "cell": [[8.258, 5.263, 0.0], [-2.064, 10.526, 0.0], [0.0, 0.0, 24.396]], "atoms": "Zr 0.00 0.00 0.00; Cu -2.43 -1.06 0.00; Cu -0.24 -2.64 0.00; Cu -0.25 2.29 1.39; Cu -0.25 2.30 -1.40; Cu -2.29 1.45 -0.01; Cu 1.96 0.89 1.70; Cu 1.91 -1.58 -1.18; Cu 1.91 -1.59 1.18; Cu 1.96 0.90 -1.71; Cu -0.22 -1.96 2.38; Cu -0.21 -1.95 -2.39; Cu -0.14 0.47 3.07; Cu -0.14 0.48 -3.08; Cu -2.22 -0.49 -2.20; Cu -2.23 -0.49 2.20; Cu 1.80 2.71 0.00; Cu -2.28 1.87 2.76; Cu -2.27 1.88 -2.76; Cu -2.30 -3.06 -1.35; Cu -2.31 -3.07 1.34; Cu 1.87 -0.93 3.52; Cu 1.88 -0.93 -3.53; Cu 4.01 -1.04 0.00; Cu 3.94 1.38 -0.01; Cu -0.18 4.26 0.00; Cu 1.91 -3.88 -0.01; Cu 1.80 3.31 2.45; Cu 1.80 3.31 -2.45; Cu -2.31 3.74 1.17; Cu -2.31 3.74 -1.17; Cu 3.96 -0.48 2.22; Cu 3.97 -0.47 -2.22; Cu -4.26 0.84 -1.57; Cu -4.27 0.84 1.55; Cu -0.14 -4.40 -1.67; Cu -0.15 -4.41 1.65; Cu 1.88 -3.39 -2.79; Cu 1.88 -3.39 2.78; Cu -0.21 2.88 3.85; Cu -0.21 2.89 -3.85; Cu 1.89 1.49 4.19; Cu 1.89 1.50 -4.20; Cu -2.24 -2.37 -3.83; Cu -2.24 -2.38 3.82; Cu -0.19 -1.35 4.87; Cu -0.18 -1.34 -4.87; Cu -2.23 0.07 4.56; Cu -2.22 0.08 -4.57; Cu -4.35 2.80 0.00; Cu 3.94 -3.09 -1.33; Cu 3.93 -3.10 1.32; Cu 3.96 1.89 2.81; Cu 3.96 1.89 -2.81; Cu -0.19 4.79 2.24; Cu -0.18 4.79 -2.23; Cu 3.81 3.67 1.18; Cu 3.81 3.68 -1.19; Cu -1.99 -5.21 -0.02; Cu -0.18 -3.78 4.16; Cu -0.18 -3.78 -4.17; Cu -4.31 -0.93 -3.52; Cu -4.32 -0.94 3.52; Cu 2.10 5.26 -0.03; Cu -0.17 1.08 5.59; Cu -0.17 1.08 -5.60; Cu 3.92 -2.39 3.81; Cu 3.93 -2.38 -3.81; Cu -2.27 4.31 3.53; Cu -2.26 4.32 -3.53; Cu 3.96 0.07 4.58; Cu 3.96 0.08 -4.58; Cu -2.21 -4.80 -3.10; Cu -2.21 -4.81 3.09; Cu -4.31 1.47 4.14; Cu -4.31 1.48 -4.15; Cu 1.87 -2.77 5.22; Cu 1.88 -2.77 -5.22; Cu -2.27 2.48 5.23; Cu -2.26 2.48 -5.23; Cu 1.89 -0.33 5.95; Cu 1.89 -0.33 -5.95; Cu 1.87 3.91 4.89; Cu 1.88 3.92 -4.89; Cu 1.92 5.71 3.07; Cu 1.93 5.72 -3.08; Cu -2.24 -1.76 -6.27; Cu -2.24 -1.77 6.27; Cu 3.95 2.50 5.24; Cu 3.95 2.50 -5.24; Cu -0.17 5.34 4.58; Cu -0.16 5.34 -4.58; Cu -0.19 3.49 6.28; Cu -0.18 3.50 -6.29; Cu 1.88 2.09 6.65; Cu 1.88 2.10 -6.65; Cu -2.23 -4.18 -5.58; Cu -2.24 -4.19 5.58; Cu -4.30 -0.33 5.94; Cu -4.30 -0.32 -5.95; Cu -0.19 -3.17 6.64; Cu -0.19 -3.17 -6.64; Cu -2.23 0.67 6.99; Cu -2.23 0.68 -7.00; Cu -0.17 -0.74 7.34; Cu -0.17 -0.74 -7.35; Cu 3.94 -1.77 6.27; Cu 3.95 -1.76 -6.27; Cu -2.30 -7.22 -2.41; Cu -2.31 -7.23 2.40; Cu 3.96 0.68 7.00; Cu 3.96 0.68 -7.00; Cu 1.87 -2.17 7.64; Cu 1.88 -2.17 -7.64; Cu -0.17 -5.59 -5.95; Cu -0.18 -5.60 5.95; Cu -4.32 2.09 6.64; Cu -4.32 2.09 -6.64; Cu -0.18 1.68 8.08; Cu -0.18 1.69 -8.08; Cu -2.25 -6.62 -4.88; Cu -2.26 -6.63 4.87; Cu -2.26 3.08 7.64; Cu -2.26 3.09 -7.64; Cu 1.90 -4.59 6.99; Cu 1.90 -4.58 -7.00; Cu 1.90 0.29 8.40; Cu 1.90 0.29 -8.40; Cu 1.90 6.34 5.58; Cu 1.90 6.35 -5.58; Cu 1.90 4.53 7.34; Cu 1.90 4.53 -7.35; Cu -2.23 -1.16 8.69; Cu -2.23 -1.16 -8.69; Cu -2.24 -3.58 8.07; Cu -2.24 -3.58 -8.07; Cu 3.94 3.09 7.64; Cu 3.94 3.10 -7.64; Cu -4.29 0.29 8.40; Cu -4.29 0.30 -8.40; Cu -0.21 -2.55 9.13; Cu -0.21 -2.55 -9.14; Cu -0.16 4.11 8.69; Cu -0.16 4.11 -8.69; Cu 3.97 -1.16 8.69; Cu 3.97 -1.16 -8.69; Cu 1.85 2.72 9.14; Cu 1.85 2.72 -9.14; Cu -2.23 -6.00 -7.34; Cu -2.23 -6.00 7.34; Cu -0.16 -4.97 8.40; Cu -0.16 -4.97 -8.40; Cu -2.23 1.29 9.45; Cu -2.23 1.29 -9.45; Cu -0.13 -0.15 9.81; Cu -0.13 -0.15 -9.81; Cu 1.89 -1.61 9.99; Cu 1.89 -1.60 -9.99; Cu 3.96 1.29 9.45; Cu 3.96 1.30 -9.45; Cu 1.90 -3.97 9.45; Cu 1.90 -3.97 -9.45; Cu -4.34 2.71 9.13; Cu -4.34 2.72 -9.14; Cu 1.88 6.95 8.07; Cu 1.89 6.95 -8.07; Cu -0.23 2.31 10.60; Cu -0.23 2.31 -10.61; Cu -2.24 3.66 9.99; Cu -2.24 3.66 -9.99; Cu -4.31 -1.60 9.99; Cu -4.31 -1.60 -9.99; Cu 1.91 0.99 10.88; Cu 1.91 0.99 -10.88; Cu 1.94 5.12 9.81; Cu 1.94 5.12 -9.81; Cu -2.29 -2.96 10.60; Cu -2.29 -2.96 -10.61; Cu -2.23 -0.54 11.03; Cu -2.23 -0.54 -11.03; Cu -2.19 -5.41 -9.81; Cu -2.19 -5.41 9.81; Cu 3.90 -2.96 10.60; Cu 3.90 -2.96 -10.61; Cu -0.15 -4.27 10.88; Cu -0.15 -4.27 -10.88; Cu -4.28 0.99 10.88; Cu 3.96 -0.54 11.03; Cu 3.96 -0.54 -11.03; Cu -4.28 0.99 -10.88; Cu -0.17 4.72 11.03; Cu -0.17 4.72 -11.03; Cu -0.19 0.42 12.20; Cu 1.80 -1.04 12.20; Cu -0.45 -2.11 12.20; Cu -2.27 1.80 12.20; Cu 1.62 3.16 12.20; Cu 1.86 -3.47 12.20; Cu 3.92 1.80 12.20; Cu -4.39 -1.04 12.20; Cu -2.33 4.22 12.20; Cu -2.26 -4.85 12.20; Cu 1.87 5.68 12.20; Cu -2.51 -7.37 12.20"}, "run_times": ["relaxations with the learned potential PET-MAD, which propose the guest's sites, 3 runs (108 to 204 atoms): 88 to 517 s each on 16 vCPUs (AMD EPYC, Intel Xeon).", "r²SCAN relaxation, 4 runs (108 to 109 atoms): 95 to 267 s each on 8 vCPUs (AMD EPYC).", "r²SCAN single point, with a search for lower electronic states, in the DFT code, 2 runs (108 atoms): 354 to 514 s each on 16 vCPUs (AMD EPYC).", "PBEsol stresses of the perfect crystal, for its lattice, in the DFT code (1 atoms): 4 s on 16 vCPUs (AMD EPYC).", "PBEsol single point, with a search for lower electronic states, in the DFT code, 2 runs (108 atoms): 319 to 585 s each on 8 vCPUs (AMD EPYC).", "RPBE stresses of the perfect crystal, for its lattice, in the DFT code (1 atoms): 5 s on 16 vCPUs (AMD EPYC).", "RPBE single point, with a search for lower electronic states, in the DFT code, 2 runs (108 atoms): 466 to 680 s each on 8 vCPUs (AMD EPYC, Intel Xeon).", "r²SCAN relaxation, 17 runs (204 to 205 atoms): 140 to 687 s each on 16 vCPUs (AMD EPYC, Intel Xeon, Intel Xeon 6975P-C).", "r²SCAN single point, with a search for lower electronic states, in the DFT code, 8 runs (204 to 205 atoms): 550 to 738 s each on 32 vCPUs (AMD EPYC, Intel Xeon).", "PBEsol single point, with a search for lower electronic states, in the DFT code (204 atoms): 623 s on 16 vCPUs (AMD EPYC).", "PBEsol single point, with a search for lower electronic states, in the DFT code, 2 runs (204 atoms): 27 to 35 s each on one H200.", "RPBE single point, with a search for lower electronic states, in the DFT code (204 atoms): 1,063 s on 16 vCPUs (Intel Xeon 6975P-C).", "RPBE single point, with a search for lower electronic states, in the DFT code, 2 runs (204 atoms): 30 to 37 s each on one H200.", "r²SCAN relaxation, 5 runs (204 atoms): 16 to 23 s each on one H100.", "r²SCAN single point, with a search for lower electronic states, in the DFT code (204 atoms): 66 s on one H200.", "r²SCAN single point, with a search for lower electronic states, in the DFT code, 2 runs (204 atoms): 78 to 87 s each on one H100.", "PBEsol single point, with a search for lower electronic states, in the DFT code, 2 runs (204 atoms): 41 to 48 s each on one H100.", "RPBE single point, with a search for lower electronic states, in the DFT code, 2 runs (204 atoms): 41 to 46 s each on one H100."]}